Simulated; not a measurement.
{"formula": "Fr2TcBr6", "space_group": "Fm-3m", "property": "effective masses", "method": {"name": "r²SCAN+rVV10 without spin–orbit coupling or phonons, as the bare bands' conductivity masses, averaged over each edge's carriers at 300 K", "program": "The DFT code and BoltzTraP2 26.3.1"}, "notes": ["The distance to the next band is the least at one k-point, among the states within 0.1 eV of the edge.", "The masses are averaged over magnetic domains.", "Spin–orbit coupling on its heavy atoms can change the masses markedly.", "The moments are held in their order, which a real crystal may have lost at 300 K. Another order, even of nearly the same energy, can halve or double a heavy mass.", "The remaining notes are on the crystal's structure and ground state.", "Nearly all the compounds of Fr from which the hull is built are copies of like elements' compounds, so a missing competing phase is likelier than usual.", "Without a U, the gap in r²SCAN+rVV10 of a compound with moments on an open d shell can be several times too narrow.", "r²SCAN+rVV10 can choose the wrong magnetic order, or give one to a crystal that really has none."], "caution": "Some of these results are doubtful; see the notes after them.", "structure": {"cell": {"a": 10.757}, "sites": [["Fr", "8c", 0.25, 0.25, 0.25], ["Tc", "4a", 0, 0, 0], ["Br", "24e", 0.235, 0, 0]], "relaxed_in": "r²SCAN+rVV10", "starting_structure": "a guess, made by putting other elements into another crystal's structure, with its cell estimated from like compounds, by learned potentials and a fit to DFT's volumes"}, "values": {"electron_mass_mₑ": 2.8, "electron_density_of_states_mass_mₑ": 3.1, "effective_density_of_conduction_states_at_300_K_per_cm3": 1.4e+20, "distance_to_the_next_conduction_band_of_its_spin_eV": 0.07, "hole_mass_mₑ": 4.0, "hole_density_of_states_mass_mₑ": 5.1, "effective_density_of_valence_states_at_300_K_per_cm3": 2.9e+20, "distance_to_the_next_valence_band_of_its_spin_eV": 0.0}, "ground_state": {"method": "r²SCAN+rVV10", "program": "dft", "energy_above_hull_meV_per_atom": 0, "magnetic_order": "antiferromagnetic"}, "notes_on_the_results": {"notes": ["HSE06 puts a band edge in another valley, so the masses may differ from these.", "The magnetic cell is twice as large as the crystal's primitive cell. That folds the bands, so the next band can be the same one, brought from another wavevector."], "on_the_method": {"known_error": "We have no test on magnets or on bands as narrow as its holes', whose masses depend strongly on the functional, and whose real carriers often hop as small polarons."}}, "run_times": {"this_property": ["r²SCAN+rVV10 single point with band energies, 5 runs (18 atoms, 64 k-points, spin-polarised): from 19 s (bands at 18 k-points) to 4.3 min (bands at 252 k-points) on 16 vCPUs, summing to 13 min.", "BoltzTraP2, band interpolation and Boltzmann transport (18 atoms, 34 bands, 342 irreducible k-points): 9 s on 4 vCPUs (AMD EPYC).", "Together these used 3.6 vCPU-hours."]}}